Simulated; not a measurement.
{"reaction": "TaH3Cp2 + CH3 → TaH2Cp2 + CH4", "what": "Abstraction in the gas: CH3 takes H from Ta.", "abbreviations": {"Cp": "cyclopentadienyl, C5H5"}, "about": "One reaction of two uncharged molecules in the gas. The first is a precursor for atomic layer or chemical vapour deposition, a fragment of one or the product of its earlier exchanges, and the other a co-reactant, etchant, by-product or radical that it may meet. Such reactions run where doses overlap, and are only analogues of those on a surface. The reaction was listed by rule, so the same pair may react faster in another way, and its molecules may never have been made. Each is taken as a monomer, though some, such as BH3 and many of Al's, dimerise. Formulas show which atoms are joined, and no multiple bonds.", "method": {"program": "PySCF 2.15.1, in Gaussian basis sets with density fitting. Elements beyond Kr have scalar-relativistic core potentials, and lighter ones no relativity.", "search": "The learned potential OrbMol-v2 searched each molecule's shapes, conformers and spins. It sought the path from random guesses with the bonds half made, and by drawing the free molecules together, and followed each saddle down on both sides. Isomers of one complex are taken to interconvert freely.", "structures": "The lowest few forms of each molecule and the lowest path's saddles were relaxed in ωB97X-D3(BJ), in def2-TZVP with def2-SVP on C and H. So were that path's intermediates, and the reactants' complex and the deepest one where the potential binds them by over 34 kJ/mol, in one whole spin. That functional also gave the harmonic vibrations (by finite differences), the dipoles, the Mayer bond orders and the Hirshfeld charges, whose free atoms are spherical, spin-restricted Hartree–Fock ones.", "energies": "Single points on those structures in def2-TZVPD, with no counterpoise correction. ωB97M-V is the main method, and each molecule has the spin that is lowest in it. Open shells are unrestricted, and so is a singlet saddle, pair's complex or molecule with a partly filled d shell, where ωB97X-D3(BJ) finds that lower. Those states were tested for stability only in that functional, from which the others start. The d⁰ molecules of Cr, Ru and Os were tested too, unless a doubt says otherwise, but are taken as open shells only where all four functionals prefer that by 8 kJ/mol or more, since exact exchange favours it. Other singlet molecules are restricted and untested. r²SCAN has no exact exchange, and usually puts barriers too low. Spin–orbit coupling is left out, but for the levels of free O, OH and halogen atoms, which are from separate first-order PBE0 runs in our DFT code.", "thermal_terms": "Ideal gases at 1 bar, of rigid rotors with unscaled harmonic vibrations, each in one conformer. The entropy of modes under about 100 cm⁻¹ is damped by Grimme's formula. All the methods share these terms.", "rates": "Transition-state theory from the free reactants over each saddle, with Eckart's tunnelling. That is in series with their meeting, as hard spheres 5 Å across, and with the products' parting, by detailed balance with such a meeting (or for a single product, with its falling apart at kT/h). They're forward rates, in the limit of high pressure, with any complex in a steady state. An error of 10 kJ/mol changes one eightfold at 300 °C. The shared entropies' error can be tenfold too, and isn't in the spread."}, "known_errors": ["Against measurements on small molecules, ωB97M-V missed three of our five marks. Its reaction enthalpies are off by 7 kJ/mol on average (8%) in 27 cases with no transition metal, which passed, and by 20 (24%) in 14 with one, which missed. Its 16 rates of abstraction are off threefold on average, which passed. Its 12 other rates are off twentyfold, and their changes between like cases by 106%, which missed. The worst are its only two of transition metals: Ti(NMe2)4 with NH3 is ten million times too slow, for no known reason, and Fe(CO)4 with H2, which changes spin, 20,000 times too fast. Its 20 activation energies are off by 7 kJ/mol (42%), which missed. In that order CCSD(T), which lacks that Ti case, is off by 6%, 16%, elevenfold, eightfold and 21%. Four more cases have no calculated rate. Nearly all the rates are of silanes and germanes, and none is of Mo, W, Ru, Rh or Ir, nor of an exchange between centres, a silylation, an addition to an oxo or a transfer of O.", "In 47 random cases with a rate, most of them small, a separate search from other random starts gave one over ten times higher in 1 (2%), by 300,000 times, and over ten times lower in 2.", "DFT refines only the potential's lowest saddle for a stage, unless that fails. "], "molecules": {"TaH3Cp2": {"spin": "singlet", "reacting_bonds": ["Ta–H 1.77 Å, order 0.92"], "charges_e": ["Ta +0.25"], "dipole_D": 2.84, "symmetry_number": 2}, "CH3": {"spin": "doublet", "dipole_D": 0.0, "symmetry_number": 6}, "TaH2Cp2": {"spin": "doublet", "charges_e": ["Ta +0.26"], "dipole_D": 2.57, "symmetry_number": 2}, "CH4": {"spin": "singlet", "reacting_bonds": ["C–H 1.10 Å, order 1.00"], "dipole_D": 0.0, "symmetry_number": 12}}, "reaction_enthalpy_at_298_K_kJ_mol": {"ωB97M-V": -179.7, "PW6B95-D3(BJ)": -176.1, "PBE0-D3(BJ)": -171.0, "r²SCAN-D4": -159.8, "range": "19.9 kJ/mol, 12% of their mean size", "signs": "agree"}, "of_which_zero_point_kJ_mol": 13.8, "reaction_entropy_at_298_K_J_mol_K": -1.4, "ωB97M-V_reaction_free_energy_at_1_bar_kJ_mol": {"100 °C": -179.0, "200 °C": -178.4, "300 °C": -177.6, "400 °C": -176.6}, "paths": [{"whole_spin": "doublet", "tries": 224, "path": "The lowest found. A lower one may exist.", "stages": [{"imaginary_mode_cm-1": "244i", "enthalpy_over_the_free_reactants_at_298_K_kJ_mol": {"ωB97M-V": 6.5, "PW6B95-D3(BJ)": 0.9, "PBE0-D3(BJ)": -1.2, "r²SCAN-D4": 0.5, "range": "7.7 kJ/mol, of values near zero", "signs": "too near zero to tell"}, "of_which_zero_point_kJ_mol": 3.5, "entropy_at_298_K_J_mol_K": -126.1, "parting": ["Ta–H 1.78 Å, order 0.79"], "forming": ["C–H 1.96 Å, order 0.10"], "charge_on_the_first_reactants_atoms_e": 0.03, "spin_on_them": 0.19, "structure_Å": "Ta 0.00 0.00 0.00; C -1.17 2.10 0.13; H -1.05 2.87 -0.64; C -2.13 1.06 0.13; H -2.88 0.88 -0.64; C -1.96 0.29 1.32; H -2.55 -0.57 1.62; C -0.89 0.86 2.05; H -0.51 0.52 3.02; C -0.38 1.96 1.30; H 0.45 2.60 1.59; C 0.34 -1.16 -2.08; H 0.56 -0.62 -3.00; C -0.95 -1.49 -1.60; H -1.89 -1.26 -2.08; C -0.78 -2.21 -0.38; H -1.58 -2.63 0.23; C 0.61 -2.32 -0.11; H 1.06 -2.82 0.74; C 1.30 -1.64 -1.15; H 2.38 -1.52 -1.23; H 1.63 0.65 0.17; H 0.97 -0.50 1.41; H 0.52 1.10 -1.26; C 1.97 -1.10 2.99; H 1.23 -1.76 3.46; H 2.79 -1.55 2.43; H 2.12 -0.10 3.41"}], "lowest_complexes_found": [{"what": "the reactants' complex", "enthalpy_over_the_free_reactants_at_298_K_kJ_mol": {"ωB97M-V": -6.3, "PW6B95-D3(BJ)": -7.5, "PBE0-D3(BJ)": -6.6, "r²SCAN-D4": -4.8, "range": "2.7 kJ/mol, of values near zero", "signs": "agree"}, "entropy_at_298_K_J_mol_K": -98.5, "parting": ["Ta–H 1.75 Å, order 0.89"], "forming": ["C–H 3.47 Å, order 0.00"], "charge_on_the_first_reactants_atoms_e": -0.01, "spin_on_them": 0.03}]}], "rates": {"°C": [100, 200, 300, 400], "log10_rate_constant_cm3_per_molecule_and_s": {"ωB97M-V": [-14.0, -13.7, -13.5, -13.3], "PW6B95-D3(BJ)": [-13.2, -13.1, -12.9, -12.8], "PBE0-D3(BJ)": [-12.9, -12.8, -12.8, -12.7], "r²SCAN-D4": [-13.1, -13.0, -12.9, -12.8], "range": [1.1, 0.9, 0.7, 0.6]}, "ωB97M-V_log10_chance_per_collision": [-4.7, -4.5, -4.3, -4.2], "ωB97M-V_limited_at_300_°C_by": "a saddle", "ωB97M-V_tunnelling_factor_at_the_highest_saddle": [1.0, 1.0, 1.0, 1.0]}, "doubts": ["An open 5d shell has strong spin–orbit coupling, which is left out, and can move these energies by tens of kJ/mol."], "run_times": ["search over shapes, conformers and spins, with the learned potential OrbMol-v2, 4 runs (4 to 24 atoms): 9 to 188 s each on 4 vCPUs (AMD EPYC, Intel Xeon).", "ωB97X-D3(BJ) relaxations and vibrations, and single points in four functionals, in PySCF, 2 runs (23 to 24 atoms): 2,384 to 2,804 s each on 8 vCPUs (AMD EPYC).", "ωB97X-D3(BJ) relaxations and vibrations, and single points in four functionals, in PySCF, 2 runs (4 to 5 atoms): 15 to 17 s each on 4 vCPUs (AMD EPYC).", "search for a reaction's path, with the learned potential OrbMol-v2, 2 runs (28 atoms): 1,222 to 1,301 s each on 16 vCPUs (AMD EPYC).", "ωB97X-D3(BJ) saddle search and vibrations, and single points in four functionals, in PySCF (28 atoms): 5,129 s on 8 vCPUs (AMD EPYC).", "ωB97X-D3(BJ) relaxation of a complex, its vibrations, and single points in four functionals, in PySCF (28 atoms): 12,132 s on 8 vCPUs (Intel Xeon)."]}